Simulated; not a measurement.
{"series": "On bare anatase TiO₂(101), MCl₄ converts the oxide: one Ti atom leaves with Cl ligands, and the rest of the reagent stays", "what_changes": "the central atom M", "about": "These values are gathered from the members' own records, and the series may have further members that aren't given here. A pair of members is compared in the methods that have both. The methods disagree on it if two put it in opposite orders, each by more than any stated margin, and it's otherwise too close to tell if one is within that margin. Signs are counted likewise. A percentage is null where the mean size is within the margin. Agreement between methods doesn't show that they're right.", "quantities": [{"quantity": "the energy of the conversion, in eV", "methods_and_checks": ["A model of a step in thermal atomic layer etching. Materials and reagents are varied systematically, so this pair needn't be a known or workable etch. Each value is the energy of its equation's right side less the left, so a large positive one is a very unfavourable step. What isn't in square brackets is a gas. Each gas is the one written molecule, though some would condense or form dimers, as those of Al and Ga do strongly. A conversion counts from the free reagent and the bare surface, so it includes the binding of all that stays. The merely adsorbed reagent may lie far lower, so a negative value doesn't show that the oxide is etched. Plane-wave PAW DFT, with no zero-point terms. Learned potentials proposed the structures, r²SCAN+rVV10 converged them, and any other method is a single point on those. RPBE has no dispersion term, so can put a state that dispersion binds, as it does a large adsorbed molecule, far too high. This sort of step hasn't been checked against measurements on surfaces. With two or more ligands on the atom, one search alone can miss a far lower form. "], "members": [{"member": "Hf", "note": "[surface] + HfCl₄ → [converted surface] + TiCl₄.", "r²SCAN+rVV10": 0.09, "HSE06-D3(BJ)": 0.17, "rev-vdW-DF2": 0.11, "RPBE": 0.3, "ωB97M-V": 0.16}, {"member": "Si", "note": "[surface] + SiCl₄ → [converted surface] + TiCl₄.", "r²SCAN+rVV10": 0.0, "HSE06-D3(BJ)": 0.21, "rev-vdW-DF2": -0.07, "RPBE": -0.11, "ωB97M-V": 0.15}, {"member": "Sn", "note": "[surface] + SnCl₄ → [converted surface] + TiCl₄.", "r²SCAN+rVV10": 1.57, "HSE06-D3(BJ)": 1.79, "rev-vdW-DF2": 1.66, "RPBE": 1.8, "ωB97M-V": 1.82}, {"member": "Zr", "note": "[surface] + ZrCl₄ → [converted surface] + TiCl₄.", "r²SCAN+rVV10": 0.19, "HSE06-D3(BJ)": 0.16, "rev-vdW-DF2": 0.16, "RPBE": 0.35, "ωB97M-V": 0.17}], "agreement": {"margin": 0.03, "all methods but RPBE": {"on_each_member's_sign": {"agree": 3, "disagree": 1}, "on_each_pair's_order": {"agree": 3, "disagree": 2, "too_close_to_tell": 1}}, "all methods": {"on_each_member's_sign": {"agree": 3, "disagree": 1}, "on_each_pair's_order": {"agree": 3, "disagree": 2, "too_close_to_tell": 1}}, "HSE06-D3(BJ) against r²SCAN+rVV10": {"on_each_member's_sign": {"agree": 3, "disagree": 0, "too_close_to_tell": 1}, "on_each_pair's_order": {"agree": 3, "disagree": 2, "too_close_to_tell": 1}, "mean_difference": 0.12, "mean_absolute_difference_as_percent_of_the_mean_size": 29.2, "mean_absolute_difference_in_changes_between_members_as_percent_of_their_mean_size": 18.3}, "rev-vdW-DF2 against r²SCAN+rVV10": {"on_each_member's_sign": {"agree": 3, "disagree": 0, "too_close_to_tell": 1}, "on_each_pair's_order": {"agree": 6, "disagree": 0}, "mean_difference": 0.0025, "mean_absolute_difference_as_percent_of_the_mean_size": 11.4, "mean_absolute_difference_in_changes_between_members_as_percent_of_their_mean_size": 11.0}, "ωB97M-V against r²SCAN+rVV10": {"on_each_member's_sign": {"agree": 3, "disagree": 0, "too_close_to_tell": 1}, "on_each_pair's_order": {"agree": 3, "disagree": 0, "too_close_to_tell": 3}, "mean_difference": 0.113, "mean_absolute_difference_as_percent_of_the_mean_size": 26.5, "mean_absolute_difference_in_changes_between_members_as_percent_of_their_mean_size": 18.5}, "RPBE against r²SCAN+rVV10": {"on_each_member's_sign": {"agree": 3, "disagree": 0, "too_close_to_tell": 1}, "on_each_pair's_order": {"agree": 6, "disagree": 0}, "mean_difference": 0.122, "mean_absolute_difference_as_percent_of_the_mean_size": 38.4, "mean_absolute_difference_in_changes_between_members_as_percent_of_their_mean_size": 22.2}}}]}